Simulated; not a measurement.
{"formula": "FrCuZrSe3", "space_group": "Cmcm", "property": "orbital make-up of the electronic states", "method": {"name": "r²SCAN+rVV10, with Löwdin's projections of the states", "program": "our DFT code", "known_error": "In our tests on 61 crystals, our DFT code and VASP agreed within 0.05 eV on a centre and 1 point on a share nine times in ten, but another choice of orbitals often changes a share by 10 to 60% of itself, and typically moves a centre by 0.1 eV, or by 0.3 for an early metal's d and 0.7 for a metal's p."}, "notes": ["Our DFT code projects the states on free atoms' orbitals, made orthogonal by Löwdin's method, and our own script averages over energy, so counts and shares are approximate.", "A shell's centre is the mean energy of the middle 80% of its filled states, over all its element's atoms, and its marks are the means around their 10% and 90% points. Its count includes its share of the bonds, so a formally empty shell has one too.", "Energies are from the valence-band top, and states are counted down to −12 eV, or −17 for Zr 4d and Se 4p. A shell may have gaps between its marks, so its centre is a mean and needn't be a level. Weight in a distant band can pull a mark far out, and the centre too.", "The shares of the highest filled and the lowest empty state are means over any states that are degenerate with them. Those within 0.3 eV can differ, since a flatter band nearby can outweigh that state.", "The rest of the states lies in shells that aren't named, such as most elements' outer s, or in no orbital, as between the atoms. Most metals' empty p shells aren't projected on, so their neighbours' counts and shares take in part of that weight.", "These states are calculated without spin–orbit coupling, which would split Se 4p.", "The remaining notes are on the crystal's structure and ground state.", "Nearly all the compounds of Fr from which the hull is built are copies of like elements' compounds, so a missing competing phase is likelier than usual.", "r²SCAN+rVV10 puts Cu's and Ag's filled d levels too high, so such a compound's gap is typically 0.6 to 1.1 eV too narrow, and can close."], "structure": {"cell": {"a": 3.915, "b": 16.223, "c": 10.218}, "sites": [["Fr", "4c", 0, 0.256, 0.25], ["Cu", "4c", 0, 0.5331, 0.25], ["Zr", "4a", 0, 0, 0], ["Se", "4c", 0, 0.9432, 0.25], ["Se", "8f", 0, 0.3882, 0.5512]], "relaxed_in": "r²SCAN+rVV10", "starting_structure": "a guess, made by putting other elements into another crystal's structure, with its cell estimated from like compounds, by learned potentials and a fit to DFT's volumes"}, "values": {"filled_shells": {"Cu 3d": {"electrons_per_atom": 9.7, "centre_eV": -2.47, "lower_mark_eV": -3.8, "upper_mark_eV": -1.1}, "Zr 4d": {"electrons_per_atom": 2.7, "centre_eV": null, "lower_mark_eV": null, "upper_mark_eV": -1.4}, "Se 4p": {"electrons_per_atom": 4.8, "centre_eV": -3.19, "lower_mark_eV": -5.0, "upper_mark_eV": -1.1}}, "shares_within_0.3_eV_of_the_valence_band_top_percent": {"Se 4p": 61, "Cu 3d": 31, "Zr 4d": 5, "the rest": 2}, "shares_within_0.3_eV_of_the_conduction_band_bottom_percent": {"Zr 4d": 76, "Se 4p": 13, "Cu 3d": 2, "the rest": 9}, "shares_of_the_highest_filled_state_percent": {"Se 4p": 69, "Cu 3d": 30, "the rest": 1}, "shares_of_the_lowest_empty_state_percent": {"Zr 4d": 76, "Se 4p": 8, "Cu 3d": 3, "the rest": 13}}, "ground_state": {"method": "r²SCAN+rVV10", "program": "our DFT code", "energy_above_hull_meV_per_atom": 0, "magnetic_order": "none"}, "notes_on_the_results": {"notes": ["Part of Zr 4d lies far down, among the s bands, which pull its lower mark down to −9.4 eV, and can pull its centre too, which comes out at −3.55 eV, so neither is given as a value."]}, "run_times": {"this_property": ["Our DFT code, r²SCAN+rVV10 single point with density of states (12 atoms, 192 k-points, 1,350-point k-mesh for the density of states): 91 s on 16 vCPUs (Intel Xeon)."]}}